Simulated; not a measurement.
{"formula": "Cs2EuTa6Cl18", "space_group": "R-3", "property": "magnetic ground state among collinear orders", "method": {"name": "r²SCAN+rVV10", "program": "dft", "known_error": "On compounds whose moments are Eu's in our tests, it told rightly whether a magnet has a net moment or is an antiferromagnet in 40 of 65, gave a net moment to 25 of the 51 antiferromagnets, and gave moments to all 6 that have no magnetic order. Its competing phases and elements may have used any of our builds. Put on one zero, their energies agreed within 0.13 meV per atom in nine of ten, but about one magnetic run in fifty ended in another state."}, "notes": ["The moments are spins alone, and a site's is that within a sphere whose radius is about 0.4 of its atom's shortest bond.", "The values with spin–orbit coupling rest on a further run, with no atom moved and the spins started along c. All the others leave it out.", "r²SCAN can make the volume of a compound of divalent Eu 5% too small.", "r²SCAN puts europium's filled 4f states too high, so the real gap may be much wider than r²SCAN's.", "The ground state's two gaps alone don't show whether spin–orbit coupling has inverted the bands.", "With spin–orbit coupling a gap in r²SCAN+rVV10 is usually too narrow, unless the bands are inverted, so it needn't be nearer the real one than the gap without."], "caution": "Some of these results are doubtful; see the notes after them.", "structure": {"cell": {"a": 9.422, "c": 26.05}, "sites": [["Cs", "6c", 0, 0, 0.2766], ["Eu", "3a", 0, 0, 0], ["Ta", "18f", 0.0358, 0.1917, 0.5449], ["Cl", "18f", 0.025, 0.2578, 0.9366], ["Cl", "18f", 0.0425, 0.2296, 0.3921], ["Cl", "18f", 0.0601, 0.2523, 0.166]], "relaxed_in": "r²SCAN+rVV10", "starting_structure": "a guess, made by putting other elements into another crystal's structure, and relaxing or resizing it with learned potentials"}, "values": {"magnetic_order": "ferromagnetic", "kind_of_order_is_decided_in_this_method": false, "net_moment_μB_per_formula_unit": 7.0, "magnetisation_T": 0.12, "site_moments_μB": {"Eu": 6.82}, "with_spin_orbit": {"sizes_of_spin_moments_μB": {"Eu": 6.77}, "net_spin_moment_μB_per_formula_unit": 6.93}, "without_it_on_the_same_k_points": {"sizes_of_spin_moments_μB": {"Eu": 6.82}, "net_spin_moment_μB_per_formula_unit": 7.0}, "list_of_orders": [{"order": "parallel spins", "energy_meV_per_magnetic_atom": 0}, {"order": "spins opposed in 2/3 of the Eu–Eu pairs at 9.42 Å and 2/3 at 10.25 Å", "energy_meV_per_magnetic_atom": 0.1}, {"order": "spins opposed in 2/3 of the Eu–Eu pairs at 9.42 Å and 1/3 at 10.25 Å", "energy_meV_per_magnetic_atom": 0.1}, {"order": "spins opposed in none of the Eu–Eu pairs at 9.42 Å and all at 10.25 Å", "energy_meV_per_magnetic_atom": 0.1}]}, "ground_state": {"method": "r²SCAN+rVV10", "program": "dft", "energy_above_hull_meV_per_atom": 0}, "notes_on_the_results": {"notes": ["By their coarse meshes of k-points, the list's energies can be several meV off.", "The magnetic order is undecided, since the lowest states are too close to rank with confidence. One of them has opposed spins and no net moment, and the values are for another. The spins lie 9.4 Å or more apart and hardly couple, so they would be paramagnetic at all but the lowest temperatures.", "This is the lowest state found from four collinear starts. The list's distances and energies, per Eu, are from rougher runs with fewer k-points, on the structure relaxed from parallel spins. With the full k-points, and relaxed only where that promised a gain, the best other state lies 0.1 meV per Eu higher."]}}